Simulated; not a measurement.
{"formula": "K2Cu(SeO4)2", "space_group": "P-1", "property": "effective masses", "method": {"name": "r²SCAN without spin–orbit coupling or phonons, as the bare bands' conductivity masses, averaged over each edge's carriers at 300 K", "program": "The DFT code and BoltzTraP2 26.3.1"}, "notes": ["A carrier's mass is the harmonic mean over directions.", "The distance to the next band is the least at one k-point, among the states within 0.1 eV of the edge.", "A density-of-states mass is that of one band with both spins which would hold as many carriers.", "The moments are held in their order, which a real crystal may have lost at 300 K. Another order, even of nearly the same energy, can halve or double a heavy mass.", "Values are capped at 50 mₑ. A heavier mass is only rough, and the interpolation's noise can make it far too light.", "Coordinates of k are in the reciprocal axes of the conventional cell.", "The remaining notes are on the crystal's structure and ground state.", "r²SCAN can choose the wrong magnetic order, or give one to a crystal that really has none."], "caution": "Some of these results are doubtful; see the notes after them.", "structure": {"cell": {"a": 4.942, "b": 6.683, "c": 7.574, "alpha": 74.81, "beta": 86.51, "gamma": 74.44}, "sites": [["K", "2i", 0.2869, 0.3116, 0.3145], ["Cu", "1a", 0, 0, 0], ["Se", "2i", 0.4039, 0.2548, 0.7954], ["O", "2i", 0.2353, 0.1916, 0.9932], ["O", "2i", 0.2697, 0.504, 0.6859], ["O", "2i", 0.2691, 0.7553, 0.1473], ["O", "2i", 0.3925, 0.0885, 0.6749]], "relaxed_in": "r²SCAN", "starting_structure": "a guess, made by putting other elements into another crystal's structure, and relaxing or resizing it with learned potentials"}, "values": {"electron_mass_mₑ": 11, "electron_masses_by_direction_mₑ": {"along a": 4.0, "at 12° from [01−1]": "over 50", "at 12° from [011]": "over 50"}, "electron_density_of_states_mass_mₑ": 8.1, "effective_density_of_conduction_states_at_300_K_per_cm3": 5.8e+20, "conduction_bottom_at": "zone-boundary point k = (0.5, 0.5, 0)", "distance_to_the_next_conduction_band_of_its_spin_eV": 2.48, "distance_to_the_conduction_bottom_of_the_other_spin_eV": 1.8, "hole_mass_mₑ": 12, "hole_masses_by_direction_mₑ": {"along a": 4.0, "at 9° from [01−1]": "over 50", "at 14° from [011]": "over 50"}, "hole_density_of_states_mass_mₑ": 8.5, "effective_density_of_valence_states_at_300_K_per_cm3": 6.2e+20, "valence_top_at": "zone-boundary point k = (0, 0, 0.5)", "distance_to_the_next_valence_band_of_its_spin_eV": 0.73, "distance_to_the_valence_top_of_the_other_spin_eV": 0.58}, "ground_state": {"method": "r²SCAN", "program": "dft", "energy_above_hull_meV_per_atom": 0, "magnetic_order": "ferromagnetic", "kind_of_order_is_decided_in_this_method": false}, "notes_on_the_results": {"notes": ["Electrons, whose edge lies at the zone-boundary point k = (0.5, 0.5, 0): 4.02 mₑ along a, 62 at 12° from [01−1] and 370 at 12° from [011], with a harmonic mean of 11.2. Their density-of-states mass, that of one band with both spins which would hold as many carriers as all their valleys do, is 8.12 mₑ. At the edge's own wavevector, the next band of its spin lies 3.32 eV higher. Among the states within 0.1 eV of the edge, that vertical distance falls to about 2.48 eV. The other spin's edge lies about 1.80 eV higher.", "Holes, whose edge lies at the zone-boundary point k = (0, 0, 0.5): 3.98 mₑ along a, 160 at 9° from [01−1] and 1600 at 14° from [011], with a harmonic mean of 11.6. Their density-of-states mass, that of one band with both spins which would hold as many carriers as all their valleys do, is 8.48 mₑ. At the edge's own wavevector, the next band of its spin lies 0.80 eV lower. Among the states within 0.1 eV of the edge, that vertical distance falls to about 0.73 eV. The other spin's edge lies about 0.58 eV lower.", "The gap of these bands, 1.77 eV, is well under HSE06's, 4.10, but HSE06 can overstate the gaps of such compounds, so either may be the nearer.", "The remaining notes are on the crystal's structure and ground state.", "The magnetic order is undecided, since the lowest states are too close to rank with confidence.", "The gap depends on the order: in r²SCAN and on the same k-points, another state, with opposed spins and no net moment, has a gap that is 0.13 eV wider.", "Without a U, the gap in r²SCAN of a compound with moments on an open d shell can be several times too narrow."], "on_the_method": {"known_error": "We have no test on magnets or on bands as narrow as its electrons' and holes', whose masses depend strongly on the functional, and whose real carriers often hop as small polarons."}}, "run_times": {"this_property": ["r²SCAN single point with band energies, 4 runs (13 atoms, 192 k-points, spin-polarised): from 15 s (bands at 127 k-points) to 39 s (bands at 308 k-points) on 16 vCPUs, summing to 2.0 min.", "BoltzTraP2, band interpolation and Boltzmann transport (13 atoms, 2 bands, 395 irreducible k-points): 2 s on 4 vCPUs (AMD EPYC).", "Together these used 32 vCPU-minutes."]}}